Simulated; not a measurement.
{"formula": "Bi5Sb3", "space_group": "Cm", "property": "orbital make-up of the electronic states", "method": {"name": "r²SCAN+rVV10, with Löwdin's projections of the states", "program": "our DFT code", "known_error": "In our tests on 61 crystals, our DFT code and VASP agreed within 0.05 eV on a centre and 1 point on a share nine times in ten, but another choice of orbitals often changes a share by 10 to 60% of itself, and typically moves a centre by 0.1 eV, or by 0.3 for an early metal's d and 0.7 for a metal's p."}, "notes": ["Our DFT code projects the states on free atoms' orbitals, made orthogonal by Löwdin's method, and our own script averages over energy, so counts and shares are approximate.", "A shell's centre is the mean energy of the middle 80% of its filled states, over all its element's atoms, and its marks are the means around their 10% and 90% points. Its count includes its share of the bonds, so a formally empty shell has one too.", "Energies are from the Fermi level, and states are counted down to −17 eV. A shell may have gaps between its marks, so its centre is a mean and needn't be a level. Weight in a distant band can pull a mark far out, and the centre too.", "Densities of states are of both spins, and are converged to about 5%, except beside narrow peaks and in dips. Those at the Fermi level are averaged over about 0.1 eV, so beside a steep edge they take in its tail.", "The rest of the states lies in shells that aren't named, such as most elements' outer s, or in no orbital, as between the atoms.", "These states are calculated without spin–orbit coupling, which would split Bi 6p and Sb 5p."], "caution": "The crystal's structure or ground state is in some doubt; see the notes after the results.", "structure": {"cell": {"a": 9.416, "b": 8.91, "c": 7.711, "beta": 123.11}, "sites": [["Bi", "2a", 0, 0, 0], ["Bi", "2a", 0.2055, 0, 0.4756], ["Bi", "2a", 0.5049, 0, 0.0134], ["Bi", "4b", 0.0025, 0.2528, 0.5104], ["Sb", "2a", 0.7014, 0, 0.4772], ["Sb", "4b", 0.2001, 0.2506, 0.9743]], "relaxed_in": "r²SCAN+rVV10", "starting_structure": "a guess, made by putting other elements into another crystal's structure, and relaxing or resizing it with learned potentials"}, "values": {"filled_shells": {"Bi 6s": {"electrons_per_atom": 1.9, "centre_eV": -11.02, "lower_mark_eV": -12.7, "upper_mark_eV": -6.0}, "Bi 6p": {"electrons_per_atom": 3.0, "centre_eV": -2.96, "lower_mark_eV": -7.6, "upper_mark_eV": -1.1}, "Sb 5s": {"electrons_per_atom": 1.8, "centre_eV": -9.12, "lower_mark_eV": -12.0, "upper_mark_eV": -5.0}, "Sb 5p": {"electrons_per_atom": 3.3, "centre_eV": -2.71, "lower_mark_eV": -7.0, "upper_mark_eV": -0.9}}, "states_at_the_fermi_level_per_eV_per_atom": 0.037, "mean_states_per_eV_per_atom_in_ranges_from_the_fermi_level": {"−1.5 to 0 eV": 0.45, "−0.3 to 0 eV": 0.12, "0 to 0.3 eV": 0.041, "0 to 1.5 eV": 0.48}, "shares_at_the_fermi_level_percent": {"Bi 6p": 42, "Sb 5p": 42, "Bi 6s": 11, "Sb 5s": 4, "the rest": 2}, "states_at_the_fermi_level_per_eV_per_atom_of_its_element": {"Bi 6s": 0.006, "Bi 6p": 0.025, "Sb 5s": 0.004, "Sb 5p": 0.042}}, "ground_state": {"method": "r²SCAN+rVV10", "program": "our DFT code", "energy_above_hull_meV_per_atom": 7, "magnetic_order": "none"}, "notes_on_the_results": {"notes": ["Within 1.5 eV of the Fermi level the density of states, per eV and atom and averaged over about 0.1 eV, is highest (0.80) at the lower end of that range. Within 1.5 eV of the Fermi level it is lowest (0.019) at +0.05 eV.", "The remaining notes are on the crystal's structure and ground state.", "The ground state's bands, in r²SCAN+rVV10, touch or overlap only slightly, and that functional can close a real gap."]}, "run_times": {"this_property": ["Our DFT code, r²SCAN+rVV10 single point with density of states (8 atoms, 6×6×6 k-mesh, 1,210-point k-mesh for the density of states): 70 s on 16 vCPUs (AMD EPYC)."]}}